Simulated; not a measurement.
{"series": "Pairs of a vacancy of Al with a defect on a site of O in θ-Al2O3, at the charge -1", "what_changes": "the partner", "about": "These values are gathered from the members' own records, and the series may have further members that aren't given here. A pair of members is compared in the methods that have both. The methods disagree on it if two put it in opposite orders, each by more than any stated margin, and it's otherwise too close to tell if one is within that margin. Signs are counted likewise. A percentage is null where the mean size is within the margin. Agreement between methods doesn't show that they're right.", "quantities": [{"quantity": "the relaxation volume with the Fermi level tied to the valence band's edge, in Å³", "methods_and_checks": ["Plane-wave PAW DFT, from supercells' stresses, with each method on its own lattice. Against measurements, and as a share of their mean size, HSE06 missed the volumes of 12 dopants in Si, Ge, GaAs and diamond by 20% on average, the pressure shifts of 16 levels in Si, Ge, GaAs and InP by 19%, and the traceless dipoles of 6 defects in Si and diamond by 26%, with every clear sign right. Most of those levels' shifts are largely the band's own. No other host was checked, and so no oxide or nitride."], "members": [{"member": "F on a site of O", "HSE06": -3.1, "DD-r²SCAN": -3.4, "r²SCAN": -3.6}, {"member": "a vacancy of O", "HSE06": -2.3, "DD-r²SCAN": -2.7, "r²SCAN": -2.6}], "agreement": {"margin": 0.7, "all methods": {"on_each_member's_sign": {"agree": 2, "disagree": 0}, "on_each_pair's_order": {"agree": 0, "disagree": 0, "too_close_to_tell": 1}}, "DD-r²SCAN against HSE06": {"on_each_member's_sign": {"agree": 2, "disagree": 0}, "on_each_pair's_order": {"agree": 0, "disagree": 0, "too_close_to_tell": 1}, "mean_difference": -0.35, "mean_absolute_difference_as_percent_of_the_mean_size": 13.0, "mean_absolute_difference_in_changes_between_members_as_percent_of_their_mean_size": 12.5}, "r²SCAN against HSE06": {"on_each_member's_sign": {"agree": 2, "disagree": 0}, "on_each_pair's_order": {"agree": 1, "disagree": 0}, "mean_difference": -0.4, "mean_absolute_difference_as_percent_of_the_mean_size": 14.8, "mean_absolute_difference_in_changes_between_members_as_percent_of_their_mean_size": 25.0}}}]}